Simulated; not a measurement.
{"material": "Pm-3m AuZn(110) on P-43m Cu₃TaSe₄(110)", "family": "metals on semiconductors and insulators", "design": {"substrate": "Cu3TaSe4", "film": "AuZn", "fit": 1}, "method": "One abrupt interface between two stoichiometric slabs in vacuum, at 0 K, with the film strained to the substrate. Indices are on the axes of each space group's standard setting. Each crystal was relaxed beforehand in r²SCAN+rVV10 in VASP. The learned potential PET-MAD ranked its faces and endings, and with D3 chose the arrangement, and but for magnetic metals and some other magnets set the film's thinning and inner displacements and each slab's far face, which DFT holds as they are. r²SCAN+rVV10 in our DFT code (PAW, 480 eV, dipole correction) relaxed up to 6 Å on each side of the interface, and the same atoms of each slab alone, for up to three pairs of endings. The values are those of the pair with the highest work of separation less the cost of its two cuts, which is the potential's less what the bare slabs gain in DFT. Band edges are those of the unstrained bulk crystals in HSE06, plus any spin–orbit shift from r²SCAN in VASP, lined up by the atoms' potentials in each slab's middle, and followed to the interface along any field there.", "check_against_measurements": {"summary": "The barriers were compared with published measurements on 249 pairs, whatever face was measured and with a pair's two barriers related by its measured gap, and were 0.45 eV off for electrons and 0.53 for holes (root mean square), with the largest misses on wide gaps. Their differences between two substrates under one metal beat predicting none, though for electrons only narrowly without the gaps of over 5 eV, but those between two metals on one substrate didn't: they were 0.44 eV off against 0.38, though 70% of those measured at 0.2 eV or more had the right sign. The works were compared with those of 62 pairs, mostly from liquid drops on ceramics or glass and then raised by 28% (the median by which the solid metals' calculated surface energies exceed their liquids' measured surface tensions), and were 0.76 J/m² too high on average, most of all on nitrides, SiC and diamond, and their differences were worse than predicting none (1.04 against 0.54 J/m²). The dipole is unchecked. Where two metals' barriers were calculated to differ by 0.65 eV or more, the measured difference was typically a third of that, so a ranking of metals is the calculation's, and may not hold in real contacts. The 25 electron barriers that were calculated at 0.6 eV or less, with 1.5 eV or more for holes, were 0.5 eV too low on average. About a fifth of the library was added after this comparison: most of its magnets, ordered alloys and semimetals, every crystal of over 24 atoms, and those with Pr, Nd or a noble gas. Eleven electron barriers with those metals, seven of them Cr's, were then 0.77 eV off, or 0.43 without Cr on BN, which was 2.2 eV too low. Three more were stopped unfinished.", "properties": {"electron barrier": {"bar": "missed, with an error in a change of substrate of 0.63 eV, against a bar of 0.40 and 1.31 for predicting no change", "least_change_taken_as_resolved": "0.65 eV"}, "hole barrier": {"bar": "missed, with an error in a change of substrate of 0.80 eV, against a bar of 0.40 and 1.71 for predicting no change", "least_change_taken_as_resolved": "0.8 eV"}}, "failed": {"a barrier's change between two metals on one substrate": "an error of 0.44 eV, against a bar of 0.40 and 0.38 for predicting no change", "work of separation": "an error in a change of 1.04 J/m², against a bar of 0.45 and 0.54 for predicting no change"}}, "warnings": ["Nothing tests how far the two crystals would react in time, or whether this interface could be grown. Other faces, endings or oxygen contents can give very different values."], "caution": "Some of these results are doubtful; see the notes after them.", "substrate": {"formula": "Cu3TaSe4", "space_group": "P-43m", "lattice_lengths_A": [5.619, 5.619, 5.619], "face": "(110)", "cells_in_the_ending": 1, "outer_planes_before_relaxing": "CuSe, CuTaSe₂ at 2.0 Å (the cut goes through a plane of Cu₂Se₂, and leaves it partly filled, with CuSe)", "on_the_relaxed_bare_face": "each element's outermost atom lies at a depth of 0.0 Å for Se, 0.4 Å for Cu and 2.0 Å for Ta", "hse06_gap_eV": 2.39, "r2scan_rvv10_gap_without_spin_orbit_coupling_eV": 1.74, "spin_orbit_coupling_included": true, "bare_ionisation_energy_eV": 5.32, "bare_electron_affinity_eV": 2.92}, "film": {"formula": "AuZn", "space_group": "Pm-3m", "lattice_lengths_A": [3.14, 3.14, 3.14], "face": "(110)", "cells_in_the_ending": 1, "outer_planes_before_relaxing": "AuZn, AuZn at 2.2 Å", "on_the_relaxed_bare_face": "each element's outermost atom lies at a depth of 0.0 Å for Zn and 0.1 Å for Au", "note": "The lattice lengths are the unstrained crystal's, and the bare levels the strained film's.", "bare_work_function_eV": 4.75}, "fit": "3 cells of AuZn(110) on 1 of Cu₃TaSe₄(110), with [1-11] along [001], in 44.7 Å² and 76 atoms; the film is strained by +3.3% and +3.3% in the plane and −3.1% along its normal", "values": {"electron_barrier_eV": 1.2, "hole_barrier_eV": 1.19, "work_of_separation_J_per_m2": 1.05, "shortest_distance_across_A": 2.54, "interface_dipole_eV": 0.63}, "standard_errors": {}, "definitions": {"electron_barrier_eV": "The substrate's conduction edge less the Fermi level.", "hole_barrier_eV": "The Fermi level less the substrate's valence edge.", "work_of_separation_J_per_m2": "The energy to part the interface into two relaxed slabs, with the film still strained.", "shortest_distance_across_A": "The shortest distance between an atom of the substrate and one of the film.", "interface_dipole_eV": "How far joining raises the film's levels against the substrate's, from where a common vacuum level puts them."}, "search": ["the learned potential PET-MAD, with D3's dispersion, relaxed 32 placings, and has a work of separation of 1.11 J/m² for this one", "Cu₃TaSe₄ ends, before relaxing and in one cell of its face, in CuSe, CuTaSe₂ at 2.0 Å (the cut goes through a plane of Cu₂Se₂, and leaves it partly filled, with CuSe)", "AuZn ends, before relaxing and in one cell of its face, in AuZn, AuZn at 2.2 Å"], "other_endings": [], "bonding": "shortest distance across 2.54 Å (Zn–Se, the film's atom first); contacts within 1.17 times their covalent radii and 0.7 Å of both atoms' shortest: Zn–Se 4.5 per nm² at 2.54–2.81 Å, Zn–Cu 4.5 per nm² at 2.58–2.61 Å, Au–Cu 4.5 per nm² at 2.61–2.66 Å", "structure": {"cell_A": [[5.619, 0.0, 0.0], [0.0, 7.947, 0.0], [0.0, 0.0, 46.08]], "symbols": "Se Cu Cu Ta Se Se Se Cu Cu Se Cu Ta Se Se Se Cu Cu Se Cu Ta Se Se Se Cu Cu Se Cu Ta Se Se Se Cu Cu Se Cu Ta Se Se Cu Se Au Zn Au Zn Au Zn Au Zn Au Zn Au Zn Au Zn Au Zn Au Zn Au Zn Au Zn Au Zn Au Zn Au Zn Au Zn Au Zn Au Zn Au Zn", "substrate_atoms": 40, "positions_from_the_learned_potential_A": [[4.29, 4.2, 6.86], [3.06, 6.09, 7.35], [0.01, 4.0, 8.87], [2.81, 3.97, 8.82], [1.39, 6.02, 8.97], [1.41, 2.01, 8.81], [4.22, 0.0, 10.85], [2.75, 1.96, 10.83], [2.86, 5.93, 10.9], [4.2, 3.93, 10.84], [0.0, 0.0, 12.84], [2.81, 0.0, 12.84], [1.4, 2.0, 12.84], [1.4, 5.95, 12.84], [4.22, 3.97, 14.82], [2.81, 5.96, 14.83], [2.81, 1.99, 14.83], [4.22, 0.0, 14.84], [0.0, 3.97, 16.82], [2.81, 3.97, 16.82], [1.4, 5.97, 16.82], [1.4, 1.98, 16.82], [4.22, 0.0, 18.79], [2.81, 1.99, 18.8], [2.81, 5.96, 18.8], [4.22, 3.97, 18.81], [0.0, 0.0, 20.79], [2.81, 0.0, 20.79], [1.4, 2.0, 20.79], [1.4, 5.95, 20.79], [4.21, 4.0, 22.71], [2.79, 5.99, 22.79], [2.81, 2.0, 22.75], [4.23, 0.01, 22.79], [0.1, 3.95, 24.57], [2.85, 3.94, 24.74], [1.5, 5.98, 24.88], [1.47, 1.97, 24.76], [2.94, 5.84, 26.85], [4.41, 3.75, 26.62], [0.36, 5.91, 39.15], [5.05, 0.62, 39.22], [4.11, 7.24, 37.03], [1.29, 7.24, 37.06], [0.36, 5.91, 34.92], [5.04, 0.62, 34.92], [3.97, 7.31, 32.77], [1.15, 7.4, 32.87], [0.26, 6.27, 30.72], [4.84, 0.84, 30.61], [4.14, 7.7, 28.28], [1.42, 7.24, 28.32], [2.24, 0.61, 39.15], [1.3, 3.26, 39.22], [0.37, 1.94, 37.03], [3.17, 1.94, 37.06], [2.23, 0.62, 34.92], [1.3, 3.26, 34.92], [0.08, 2.02, 32.83], [2.92, 2.12, 32.81], [2.16, 0.66, 30.73], [0.97, 3.25, 30.77], [0.53, 1.75, 28.49], [3.11, 2.14, 28.36], [4.11, 3.26, 39.15], [3.17, 5.91, 39.22], [2.24, 4.59, 37.03], [5.04, 4.59, 37.06], [4.11, 3.26, 34.92], [3.17, 5.91, 34.92], [2.09, 4.75, 32.73], [4.9, 4.71, 32.75], [3.86, 3.42, 30.6], [3.05, 6.06, 30.54], [1.69, 4.51, 28.73], [4.73, 5.16, 28.66]], "relaxed_positions_A": [[4.29, 4.2, 6.86], [3.06, 6.09, 7.35], [0.01, 4.0, 8.87], [2.81, 3.97, 8.82], [1.39, 6.02, 8.97], [1.41, 2.01, 8.81], [4.22, 0.0, 10.85], [2.75, 1.96, 10.83], [2.86, 5.93, 10.9], [4.2, 3.93, 10.84], [0.0, 0.0, 12.84], [2.81, 0.0, 12.84], [1.4, 2.0, 12.84], [1.4, 5.95, 12.84], [4.22, 3.97, 14.82], [2.81, 5.96, 14.83], [2.81, 1.99, 14.83], [4.22, 0.0, 14.84], [0.0, 3.97, 16.82], [2.81, 3.97, 16.82], [1.4, 5.97, 16.82], [1.4, 1.98, 16.82], [4.22, 0.0, 18.79], [2.81, 1.99, 18.8], [2.81, 5.96, 18.8], [4.22, 3.97, 18.81], [0.0, 0.0, 20.79], [2.81, 0.0, 20.79], [1.4, 2.0, 20.79], [1.4, 5.95, 20.79], [4.22, 3.99, 22.68], [2.81, 5.97, 22.79], [2.82, 1.98, 22.74], [4.23, 0.0, 22.78], [0.07, 3.96, 24.58], [2.84, 3.92, 24.7], [1.5, 5.97, 24.86], [1.44, 1.97, 24.72], [2.96, 5.88, 26.83], [4.35, 3.76, 26.59], [0.41, 5.9, 39.22], [5.09, 0.6, 39.29], [4.16, 7.23, 37.1], [1.34, 7.22, 37.13], [0.41, 5.9, 34.99], [5.09, 0.6, 34.99], [3.97, 7.35, 32.81], [1.14, 7.39, 32.94], [0.21, 6.2, 30.8], [4.75, 0.9, 30.62], [4.02, 7.75, 28.31], [1.36, 7.2, 28.36], [2.28, 0.6, 39.22], [1.35, 3.25, 39.29], [0.41, 1.93, 37.1], [3.22, 1.93, 37.13], [2.28, 0.6, 34.99], [1.35, 3.25, 34.99], [0.09, 2.01, 32.83], [2.92, 2.15, 32.79], [2.08, 0.57, 30.77], [1.08, 3.22, 30.8], [0.49, 1.74, 28.55], [3.07, 2.2, 28.54], [4.16, 3.25, 39.22], [3.22, 5.9, 39.29], [2.29, 4.58, 37.1], [5.09, 4.58, 37.13], [4.16, 3.25, 34.99], [3.22, 5.9, 34.99], [2.12, 4.78, 32.78], [4.95, 4.7, 32.86], [3.97, 3.6, 30.63], [3.05, 6.08, 30.51], [1.7, 4.51, 28.73], [4.85, 5.31, 28.53]], "largest_force_eV_per_A": 0.035}, "notes_on_the_results": {"known_limit": "Against measurements of liquid metals on crystals with a gap, this method's works of separation did worse than predicting no change. They are those of ideal, clean faces, and can be many times the measured ones, above all on diamond, SiC and nitrides. ", "warnings": ["Cu₃TaSe₄'s bare levels, and so the dipole, are those of its partly filled plane, and may be far from a real surface's. So may the line-up, where the crystals hardly bond."]}, "run_times": ["structure search with the learned potential PET-MAD and D3 (76 atoms): 119 s on 16 vCPUs (Intel Xeon).", "r²SCAN+rVV10 potentials and edges of a bulk crystal in our DFT code (8 atoms): 5 s on 16 vCPUs (AMD EPYC).", "HSE06 band edges of a bulk crystal in our DFT code (8 atoms): 12 s on 16 vCPUs (AMD EPYC).", "r²SCAN+rVV10 relaxation of a slab in our DFT code, 3 runs (36 to 76 atoms): 71 to 185 s each on 16 vCPUs (Intel Xeon).", "r²SCAN+rVV10 single point of a slab in our DFT code, 3 runs (36 to 76 atoms): 46 to 365 s each on 16 vCPUs (AMD EPYC, Intel Xeon)."]}